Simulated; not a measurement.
{"material": "I4₁/a BaAu₂O₄(101) on C2/m Y₂Si₂O₇(110)", "family": "junctions of semiconductors and insulators", "design": {"substrate": "Y2Si2O7", "film": "BaAu2O4", "fit": 1}, "method": "One abrupt interface between two stoichiometric slabs in vacuum, at 0 K, with the film strained to the substrate. Indices are on the axes of each space group's standard setting. Each crystal was relaxed beforehand in r²SCAN+rVV10 in VASP. The learned potential PET-MAD ranked its faces and endings, and with D3 chose the arrangement, and but for magnetic metals and some other magnets set the film's thinning and inner displacements and each slab's far face, which DFT holds as they are. r²SCAN+rVV10 in our DFT code (PAW, 480 eV, dipole correction) relaxed up to 6 Å on each side of the interface, and the same atoms of each slab alone, for up to three pairs of endings. The values are those of the pair with the highest work of separation less the cost of its two cuts, which is the potential's less what the bare slabs gain in DFT. Band edges are those of the unstrained bulk crystals in HSE06, plus any spin–orbit shift from r²SCAN in VASP, lined up by the atoms' potentials in each slab's middle, and followed to the interface along any field there.", "check_against_measurements": {"summary": "The valence offsets were compared with published measurements on 103 pairs, whatever face was measured, and the conduction offsets on 40, many of them derived from measured gaps. They were 0.91 and 0.93 eV off (root mean square). Half of the valence offsets were within 0.38 eV, but 19 missed by over 1 eV, and the worst by 3.9 eV. Sorted afterwards, those with a face that is said to be made neutral by a partly filled plane, or with a warning of a field, did no better than predicting no change, and those with a gap of over 6 eV were about 1.2 eV off. The work and the dipole are unchecked. About a fifth of the library was added after this comparison: most of its magnets, ordered alloys and semimetals, every crystal of over 24 atoms, and those with Pr, Nd or a noble gas.", "properties": {"valence offset": {"bar": "missed, with a mean error in a change of 0.92 eV, against a bar of 0.35 and 1.76 for predicting no change", "least_change_taken_as_resolved": "0.95 eV"}, "conduction offset": {"bar": "missed, with a mean error in a change of 0.70 eV, against a bar of 0.35 and 1.42 for predicting no change", "least_change_taken_as_resolved": "0.95 eV"}}}, "known_limit": "Our DFT code often warns that a k-mesh, which is shifted off Γ, lacks the crystal's symmetry. For 107 bulk crystals with that warning, the HSE06 gaps were within 0.1 eV of VASP's. Its effect on the slabs is untested.", "warnings": ["Nothing tests how far the two crystals would react in time, or whether this interface could be grown. Other faces, endings or oxygen contents can give very different values."], "caution": "Some of these results are doubtful; see the notes after them.", "substrate": {"formula": "Y2Si2O7", "space_group": "C2/m", "lattice_lengths_A": [6.876, 8.965, 4.718], "face": "(110)", "cells_in_the_ending": 1, "outer_planes_before_relaxing": "O₂, Y at 0.4 Å, Si at 0.9 Å, O at 1.6 Å", "on_the_relaxed_bare_face": "each element's outermost atom lies at a depth of 0.0 Å for O, 0.6 Å for Y and 0.9 Å for Si", "hse06_gap_eV": 6.62, "r2scan_rvv10_gap_without_spin_orbit_coupling_eV": 5.37, "spin_orbit_coupling_included": true, "bare_ionisation_energy_eV": 7.84, "bare_electron_affinity_eV": 1.22}, "film": {"formula": "BaAu2O4", "space_group": "I4_1/a", "lattice_lengths_A": [6.426, 6.426, 10.284], "face": "(101)", "cells_in_the_ending": 2, "outer_planes_before_relaxing": "Au, Ba₂O₂ at 0.8 Å, O₂ at 1.0 Å, O₂ at 1.7 Å", "on_the_relaxed_bare_face": "each element's outermost atom lies at a depth of 0.0 Å for Au, 0.1 Å for O and 0.3 Å for Ba", "note": "The lattice lengths are the unstrained crystal's, and the bare levels the strained film's.", "hse06_gap_eV": 3.01, "r2scan_rvv10_gap_without_spin_orbit_coupling_eV": 1.83, "spin_orbit_coupling_included": true, "bare_ionisation_energy_eV": 5.52, "bare_electron_affinity_eV": 2.52}, "fit": "2 cells of BaAu₂O₄(101) on 3 of Y₂Si₂O₇(110), with [1-1-1] along [1-12], in 79.3 Å² and 244 atoms; the film is strained by +3.2% and −1.3% in the plane and −1.3% along its normal", "values": {"valence_offset_eV": 0.19, "conduction_offset_eV": -3.43, "work_of_separation_J_per_m2": 0.97, "shortest_distance_across_A": 2.01, "interface_dipole_eV": -2.13, "alignment": "straddling (type I), with the lower conduction edge in BaAu₂O₄ and the higher valence edge in BaAu₂O₄"}, "standard_errors": {"work_of_separation_J_per_m2": 0.09, "valence_offset_eV": 0.6, "conduction_offset_eV": 0.6, "interface_dipole_eV": 0.83, "shortest_distance_across_A": 0.03}, "definitions": {"valence_offset_eV": "The film's valence edge less the substrate's.", "conduction_offset_eV": "The film's conduction edge less the substrate's.", "work_of_separation_J_per_m2": "The energy to part the interface into two relaxed slabs, with the film still strained.", "shortest_distance_across_A": "The shortest distance between an atom of the substrate and one of the film.", "interface_dipole_eV": "How far joining raises the film's levels against the substrate's, from where a common vacuum level puts them.", "standard_errors": "Rough allowances for tied endings, a field in a slab, charge in r²SCAN's bands or a semimetal's gap on the k-mesh. They aren't statistical, and leave out the method's own error."}, "search": ["the learned potential PET-MAD, with D3's dispersion, relaxed 32 placings of 2 pairs of endings, and has a work of separation of 1.26 J/m² for this one", "Y₂Si₂O₇ ends, before relaxing and in one cell of its face, in O₂, Y at 0.4 Å, Si at 0.9 Å, O at 1.6 Å", "BaAu₂O₄(101) is made neutral by a partly filled outer plane, and ends, before relaxing and in 2 cells of its face, in Au, Ba₂O₂ at 0.8 Å, O₂ at 1.0 Å, O₂ at 1.7 Å"], "other_endings": ["in the same DFT with BaAu₂O₄ ending in O, Au at 1.0 Å, Ba₂O₂ at 1.7 Å, O at 2.0 Å, which ranks 0.03 J/m² behind: valence offset +1.38 eV, conduction offset −2.23 eV, dipole −0.46 eV and work of separation 1.14 J/m², with a bare ionisation energy of 5.99 eV for BaAu₂O₄ and O–Y nearest across (its joined cell's furthest atom, of O, moved 2.66 Å; less sure, for states deep in a bare slab's gap and a rearranged joined cell)", "another pair of endings ties with the first, in this ranking or in the potential's alone, so its values could have come first"], "bonding": "shortest distance across 2.01 Å (Au–O, the film's atom first); contacts within 1.17 times their covalent radii and 0.7 Å of both atoms' shortest: Au–O 2.5 per nm² at 2.01–2.14 Å, O–Y 7.6 per nm² at 2.19–2.73 Å, Ba–O 6.3 per nm² at 2.51–3.26 Å, Au–Si 1.3 per nm² at 2.61 Å, Ba–Si 2.5 per nm² at 3.05–3.24 Å", "structure": {"cell_A": [[4.019, 5.606, 0.0], [-10.135, 5.606, 0.0], [0.0, 0.0, 56.0]], "symbols": "O O Y Si O O O Si Y O O O O Y Si O O O Si Y O O O O Y Si O O O Si Y O O O O Y Si O O O Si Y O O O O Y Si O O O Si Y O O O O Y Si O O O Si Y O O O O Y Si O O O Si Y O O O O Y Si O O O Si Y O O O O Y Si O O O Si Y O O O O Y Si O O O Si Y O O O O Y Si O O O Si Y O O O O Y Si O O O Si Y O O Au Ba Ba O O O O O O O O Au Au Au Au Au Au O O O O O O O O Ba Ba Au Au Ba Ba O O O O O O O O Au Au Au Au Au Au O O O O O O O O Ba Ba Au Au Ba Ba O O O O O O O O Au Au Au Au Au Au O O O O O O O O Ba Ba Au Au Ba Ba O O O O O O O O Au Au Au Au Au Au O O O O O O O O Ba Ba Au", "substrate_atoms": 132, "positions_from_the_learned_potential_A": [[-2.58, 6.01, 7.18], [-5.81, 8.33, 6.91], [-4.28, 9.73, 7.53], [-1.92, 7.31, 7.86], [-3.05, 8.29, 8.59], [-0.96, 6.79, 9.12], [-4.98, 10.13, 9.53], [-5.15, 5.72, 10.24], [-3.53, 8.7, 10.73], [-6.39, 5.03, 11.03], [-4.24, 6.63, 11.24], [-2.08, 7.97, 12.38], [-4.67, 9.62, 12.41], [-2.8, 5.89, 12.81], [-5.17, 3.36, 13.28], [-6.1, 4.51, 13.99], [-5.16, 8.09, 14.46], [-3.52, 6.06, 14.92], [-4.44, 7.2, 15.63], [-6.82, 4.67, 16.1], [-0.92, 6.55, 16.5], [-3.52, 8.2, 16.53], [-5.4, 3.93, 17.76], [-7.99, 5.58, 17.79], [-2.1, 7.45, 18.19], [-5.17, 10.53, 18.66], [-5.4, 6.07, 19.37], [-4.46, 9.65, 19.84], [-2.82, 7.62, 20.3], [-3.74, 8.77, 21.01], [-1.4, 6.24, 21.49], [-4.94, 8.11, 21.88], [-6.84, 4.16, 21.91], [-9.42, 5.54, 23.06], [-2.44, 7.02, 23.32], [-5.19, 3.35, 23.65], [-3.71, 6.24, 23.94], [-4.5, 7.35, 24.85], [-7.85, 5.43, 25.02], [-5.66, 4.04, 25.67], [-6.76, 5.07, 26.12], [-4.61, 7.92, 26.94], [-7.51, 4.29, 27.38], [-2.89, 6.0, 26.87], [-7.3, 6.01, 7.18], [-0.39, 2.73, 6.91], [1.14, 4.12, 7.53], [-6.63, 7.31, 7.86], [-7.77, 8.29, 8.59], [-5.68, 6.79, 9.12], [0.44, 4.53, 9.53], [-9.87, 5.72, 10.24], [1.89, 3.09, 10.73], [3.04, 5.03, 11.03], [-8.96, 6.63, 11.24], [-6.79, 7.97, 12.38], [0.75, 4.02, 12.41], [-7.51, 5.89, 12.81], [-5.87, 8.97, 13.28], [-6.79, 10.11, 13.99], [0.26, 2.48, 14.46], [-8.23, 6.06, 14.92], [0.98, 1.6, 15.63], [2.62, 4.67, 16.1], [-5.64, 6.55, 16.5], [-8.23, 8.2, 16.53], [-6.1, 9.53, 17.76], [1.45, 5.58, 17.79], [-6.82, 7.45, 18.19], [0.25, 4.93, 18.66], [0.02, 0.46, 19.37], [0.96, 4.04, 19.84], [-7.54, 7.62, 20.3], [1.68, 3.16, 21.01], [-6.12, 6.24, 21.49], [0.48, 2.51, 21.88], [2.6, 4.16, 21.91], [0.13, 5.44, 22.93], [-7.28, 7.21, 23.23], [-6.09, 9.06, 23.62], [-8.56, 6.55, 24.02], [0.67, 2.03, 24.8], [2.03, 5.07, 24.63], [-6.2, 9.37, 25.91], [2.63, 4.76, 26.14], [-0.39, 2.75, 27.33], [1.49, 3.95, 26.94], [-6.31, 6.44, 26.97], [2.14, 6.01, 7.18], [-1.09, 8.33, 6.91], [-3.58, 4.12, 7.53], [-1.22, 1.7, 7.86], [-2.35, 2.68, 8.59], [-0.27, 1.18, 9.12], [-4.28, 4.53, 9.53], [-0.44, 5.72, 10.24], [-2.83, 3.09, 10.73], [-1.68, 5.03, 11.03], [0.48, 6.63, 11.24], [-1.38, 2.36, 12.38], [-3.97, 4.02, 12.41], [1.92, 5.89, 12.81], [-0.45, 3.36, 13.28], [-1.38, 4.51, 13.99], [-4.46, 2.48, 14.46], [1.2, 6.06, 14.92], [0.28, 7.2, 15.63], [-2.1, 4.67, 16.1], [-0.22, 0.94, 16.5], [-2.82, 2.6, 16.53], [-0.68, 3.93, 17.76], [-3.27, 5.58, 17.79], [-1.4, 1.85, 18.19], [-4.47, 4.93, 18.66], [-0.68, 6.07, 19.37], [-3.76, 4.04, 19.84], [-2.12, 2.02, 20.3], [-3.04, 3.16, 21.01], [-0.7, 0.63, 21.49], [-4.24, 2.51, 21.88], [-2.12, 4.16, 21.91], [-4.68, 5.49, 22.9], [-1.88, 1.62, 23.19], [-0.64, 3.44, 23.62], [1.07, 6.28, 23.97], [0.11, 7.12, 24.98], [-3.27, 4.75, 24.66], [-1.03, 4.37, 25.81], [-2.63, 4.54, 26.16], [-0.66, 6.59, 27.17], [-2.98, 3.26, 27.07], [2.98, 6.14, 26.95], [-5.5, 7.6, 49.09], [0.39, 3.89, 48.82], [-6.58, 3.74, 48.8], [-2.18, 3.43, 48.65], [-5.53, 9.55, 48.98], [-5.08, 5.74, 48.52], [1.81, 6.05, 48.41], [0.49, 1.46, 47.76], [-2.51, 6.91, 47.73], [-7.71, 8.77, 47.1], [-4.59, 3.05, 47.06], [-2.75, 3.86, 46.87], [-7.86, 6.77, 46.9], [-1.27, 1.05, 46.83], [-5.88, 9.65, 46.99], [-0.74, 6.67, 46.82], [-4.27, 6.51, 46.8], [-8.04, 4.77, 46.79], [-0.93, 4.68, 46.6], [1.01, 6.47, 45.83], [-6.09, 6.46, 45.9], [-0.41, 1.6, 45.07], [-3.5, 7.19, 45.07], [-6.31, 9.89, 45.02], [-3.34, 4.31, 44.95], [1.02, 3.92, 44.85], [-6.09, 3.93, 44.86], [-9.39, 5.85, 44.17], [-2.34, 5.84, 44.14], [-2.57, 2.16, 43.49], [-5.63, 7.76, 43.49], [-1.32, 7.39, 43.35], [-8.4, 7.39, 43.35], [-4.22, 10.1, 43.22], [-1.16, 4.5, 43.22], [1.43, 5.24, 42.45], [-5.64, 5.24, 42.45], [-0.65, 1.45, 41.63], [-3.7, 7.06, 41.63], [-1.86, 7.86, 41.47], [3.2, 5.06, 41.47], [-0.34, 5.05, 41.47], [1.2, 2.25, 41.47], [-3.88, 5.06, 41.47], [-7.41, 5.05, 41.47], [-7.1, 8.67, 41.31], [-4.04, 3.06, 41.31], [-2.11, 4.88, 40.5], [-5.17, 10.49, 40.5], [0.49, 5.61, 39.73], [-6.59, 5.61, 39.73], [0.65, 2.73, 39.6], [-2.4, 8.33, 39.6], [-2.12, 2.35, 39.45], [-5.18, 7.95, 39.45], [1.64, 4.27, 38.78], [-5.43, 4.27, 38.78], [-1.66, 6.19, 38.11], [-8.74, 6.19, 38.11], [-4.44, 5.81, 37.97], [2.64, 5.81, 37.97], [-7.33, 8.53, 37.84], [-4.27, 2.92, 37.84], [-1.68, 3.66, 37.07], [-4.74, 9.27, 37.07], [0.26, 5.48, 36.25], [-6.82, 5.48, 36.25], [-4.98, 6.29, 36.09], [0.08, 3.49, 36.09], [-3.45, 3.48, 36.09], [2.1, 6.29, 36.09], [-2.97, 9.09, 36.09], [-6.51, 9.09, 36.09], [-0.08, 1.49, 35.93], [-3.14, 7.09, 35.93], [-5.22, 3.31, 35.12], [1.85, 3.31, 35.12], [-2.63, 4.04, 34.35], [-5.69, 9.64, 34.35], [1.56, 6.76, 34.22], [-5.52, 6.76, 34.22], [-1.22, 6.38, 34.07], [-8.3, 6.38, 34.07], [-1.53, 2.71, 33.36], [-4.48, 8.28, 33.42], [-4.71, 4.65, 32.71], [2.26, 4.59, 32.87], [-7.42, 4.18, 32.67], [-0.65, 4.31, 32.55], [-0.35, 1.38, 32.45], [-3.38, 6.98, 32.28], [-0.86, 7.89, 31.42], [-7.88, 7.62, 31.68], [-2.78, 4.02, 30.52], [-5.95, 9.34, 31.18], [-8.2, 4.6, 30.9], [-3.04, 2.04, 30.58], [-2.59, 7.49, 30.44], [-0.89, 4.72, 30.57], [-6.14, 7.41, 30.68], [0.47, 1.86, 30.69], [0.84, 5.68, 30.89], [-6.39, 5.43, 30.49], [-4.43, 7.28, 29.49], [-1.25, 1.8, 29.65], [-1.65, 7.79, 28.68], [1.35, 2.15, 28.89], [-0.58, 4.85, 28.57], [-5.22, 10.68, 29.27], [-4.61, 4.54, 28.74], [2.4, 4.67, 29.18], [-8.05, 6.06, 28.17]], "relaxed_positions_A": [[-2.58, 6.01, 7.18], [-5.81, 8.33, 6.91], [-4.28, 9.73, 7.53], [-1.92, 7.31, 7.86], [-3.05, 8.29, 8.59], [-0.96, 6.79, 9.12], [-4.98, 10.13, 9.53], [-5.15, 5.72, 10.24], [-3.53, 8.7, 10.73], [-6.39, 5.03, 11.03], [-4.24, 6.63, 11.24], [-2.08, 7.97, 12.38], [-4.67, 9.62, 12.41], [-2.8, 5.89, 12.81], [-5.17, 3.36, 13.28], [-6.1, 4.51, 13.99], [-5.16, 8.09, 14.46], [-3.52, 6.06, 14.92], [-4.44, 7.2, 15.63], [-6.82, 4.67, 16.1], [-0.92, 6.55, 16.5], [-3.52, 8.2, 16.53], [-5.4, 3.93, 17.76], [-7.99, 5.58, 17.79], [-2.1, 7.45, 18.19], [-5.17, 10.53, 18.66], [-5.4, 6.07, 19.37], [-4.46, 9.65, 19.84], [-2.82, 7.62, 20.3], [-3.74, 8.77, 21.01], [-1.4, 6.24, 21.49], [-4.94, 8.11, 21.88], [-6.84, 4.16, 21.91], [-9.43, 5.54, 23.08], [-2.43, 7.02, 23.33], [-5.24, 3.37, 23.6], [-3.71, 6.23, 23.94], [-4.5, 7.33, 24.86], [-7.85, 5.42, 25.03], [-5.63, 4.04, 25.67], [-6.74, 5.06, 26.11], [-4.61, 7.92, 26.91], [-7.49, 4.27, 27.37], [-2.89, 5.99, 26.89], [-7.3, 6.01, 7.18], [-0.39, 2.73, 6.91], [1.14, 4.12, 7.53], [-6.63, 7.31, 7.86], [-7.77, 8.29, 8.59], [-5.68, 6.79, 9.12], [0.44, 4.53, 9.53], [-9.87, 5.72, 10.24], [1.89, 3.09, 10.73], [3.04, 5.03, 11.03], [-8.96, 6.63, 11.24], [-6.79, 7.97, 12.38], [0.75, 4.02, 12.41], [-7.51, 5.89, 12.81], [-5.87, 8.97, 13.28], [-6.79, 10.11, 13.99], [0.26, 2.48, 14.46], [-8.23, 6.06, 14.92], [0.98, 1.6, 15.63], [2.62, 4.67, 16.1], [-5.64, 6.55, 16.5], [-8.23, 8.2, 16.53], [-6.1, 9.53, 17.76], [1.45, 5.58, 17.79], [-6.82, 7.45, 18.19], [0.25, 4.93, 18.66], [0.02, 0.46, 19.37], [0.96, 4.04, 19.84], [-7.54, 7.62, 20.3], [1.68, 3.16, 21.01], [-6.12, 6.24, 21.49], [0.48, 2.51, 21.88], [2.6, 4.16, 21.91], [0.13, 5.43, 22.95], [-7.29, 7.21, 23.26], [-6.11, 9.06, 23.6], [-8.57, 6.55, 24.04], [0.66, 2.02, 24.84], [2.06, 5.05, 24.63], [-6.18, 9.36, 25.92], [2.65, 4.74, 26.14], [-0.36, 2.71, 27.27], [1.5, 3.93, 26.93], [-6.3, 6.43, 26.98], [2.14, 6.01, 7.18], [-1.09, 8.33, 6.91], [-3.58, 4.12, 7.53], [-1.22, 1.7, 7.86], [-2.35, 2.68, 8.59], [-0.27, 1.18, 9.12], [-4.28, 4.53, 9.53], [-0.44, 5.72, 10.24], [-2.83, 3.09, 10.73], [-1.68, 5.03, 11.03], [0.48, 6.63, 11.24], [-1.38, 2.36, 12.38], [-3.97, 4.02, 12.41], [1.92, 5.89, 12.81], [-0.45, 3.36, 13.28], [-1.38, 4.51, 13.99], [-4.46, 2.48, 14.46], [1.2, 6.06, 14.92], [0.28, 7.2, 15.63], [-2.1, 4.67, 16.1], [-0.22, 0.94, 16.5], [-2.82, 2.6, 16.53], [-0.68, 3.93, 17.76], [-3.27, 5.58, 17.79], [-1.4, 1.85, 18.19], [-4.47, 4.93, 18.66], [-0.68, 6.07, 19.37], [-3.76, 4.04, 19.84], [-2.12, 2.02, 20.3], [-3.04, 3.16, 21.01], [-0.7, 0.63, 21.49], [-4.24, 2.51, 21.88], [-2.12, 4.16, 21.91], [-4.69, 5.49, 22.9], [-1.88, 1.61, 23.22], [-0.64, 3.44, 23.61], [1.08, 6.26, 23.99], [0.14, 7.07, 25.04], [-3.25, 4.76, 24.65], [-1.02, 4.37, 25.82], [-2.62, 4.53, 26.16], [-0.65, 6.57, 27.16], [-2.97, 3.25, 27.07], [2.98, 6.11, 26.96], [-5.5, 7.59, 49.07], [0.4, 3.88, 48.8], [-6.58, 3.73, 48.78], [-2.18, 3.42, 48.63], [-5.53, 9.54, 48.96], [-5.08, 5.74, 48.5], [1.81, 6.04, 48.39], [0.49, 1.45, 47.74], [-2.51, 6.9, 47.71], [-7.7, 8.76, 47.08], [-4.58, 3.04, 47.04], [-2.75, 3.85, 46.85], [-7.86, 6.76, 46.88], [-1.27, 1.04, 46.81], [-5.88, 9.64, 46.97], [-0.74, 6.67, 46.8], [-4.27, 6.5, 46.78], [-8.04, 4.76, 46.77], [-0.93, 4.67, 46.59], [1.01, 6.46, 45.81], [-6.09, 6.45, 45.88], [-0.41, 1.59, 45.05], [-3.5, 7.18, 45.05], [-6.31, 9.88, 45.0], [-3.34, 4.3, 44.93], [1.02, 3.91, 44.84], [-6.09, 3.92, 44.84], [-9.39, 5.84, 44.15], [-2.33, 5.83, 44.12], [-2.57, 2.15, 43.47], [-5.62, 7.75, 43.47], [-1.32, 7.38, 43.33], [-8.4, 7.38, 43.33], [-4.22, 10.09, 43.2], [-1.16, 4.49, 43.2], [1.44, 5.23, 42.43], [-5.64, 5.23, 42.43], [-0.64, 1.44, 41.61], [-3.7, 7.05, 41.61], [-1.86, 7.85, 41.45], [3.2, 5.05, 41.45], [-0.33, 5.04, 41.45], [1.2, 2.24, 41.45], [-3.88, 5.05, 41.45], [-7.41, 5.04, 41.45], [-7.1, 8.66, 41.29], [-4.04, 3.05, 41.29], [-2.11, 4.87, 40.48], [-5.16, 10.48, 40.48], [0.49, 5.6, 39.71], [-6.59, 5.6, 39.71], [0.65, 2.72, 39.58], [-2.4, 8.32, 39.58], [-2.12, 2.34, 39.43], [-5.18, 7.95, 39.43], [1.65, 4.26, 38.76], [-5.43, 4.26, 38.76], [-1.66, 6.18, 38.09], [-8.74, 6.18, 38.09], [-4.44, 5.8, 37.95], [2.64, 5.8, 37.95], [-7.33, 8.52, 37.82], [-4.27, 2.91, 37.82], [-1.68, 3.65, 37.05], [-4.74, 9.26, 37.05], [0.26, 5.47, 36.23], [-6.82, 5.47, 36.23], [-4.98, 6.28, 36.07], [0.08, 3.48, 36.07], [-3.45, 3.47, 36.07], [2.1, 6.28, 36.07], [-2.97, 9.08, 36.07], [-6.51, 9.08, 36.07], [-0.08, 1.48, 35.92], [-3.14, 7.09, 35.92], [-5.22, 3.3, 35.1], [1.86, 3.3, 35.1], [-2.63, 4.03, 34.33], [-5.68, 9.64, 34.33], [1.56, 6.75, 34.2], [-5.52, 6.75, 34.2], [-1.22, 6.37, 34.05], [-8.3, 6.37, 34.05], [-1.52, 2.7, 33.35], [-4.48, 8.27, 33.4], [-4.72, 4.63, 32.68], [2.25, 4.57, 32.84], [-7.44, 4.18, 32.65], [-0.65, 4.29, 32.54], [-0.35, 1.36, 32.45], [-3.38, 6.97, 32.29], [-0.85, 7.86, 31.44], [-7.89, 7.6, 31.67], [-2.78, 3.99, 30.52], [-5.95, 9.32, 31.18], [-8.22, 4.59, 30.87], [-3.04, 2.02, 30.59], [-2.58, 7.48, 30.46], [-0.88, 4.69, 30.56], [-6.14, 7.39, 30.68], [0.47, 1.83, 30.69], [0.84, 5.66, 30.88], [-6.4, 5.42, 30.48], [-4.42, 7.27, 29.51], [-1.26, 1.76, 29.66], [-1.62, 7.77, 28.72], [1.33, 2.13, 28.89], [-0.57, 4.83, 28.58], [-5.23, 10.64, 29.23], [-4.6, 4.55, 28.72], [2.39, 4.64, 29.17], [-8.04, 6.04, 28.15]], "largest_force_eV_per_A": 0.035}, "notes_on_the_results": {"warnings": ["The slab of BaAu₂O₄ carries a field, by which its levels are put 0.13 eV lower at the interface than in its middle. The values are less sure for that.", "Alone, the slab of BaAu₂O₄ has states deep in its gap, as a face that isn't fully reconstructed does. Its bare levels, the dipole and the work may therefore be far from a real surface's, and so may the line-up where the crystals hardly bond.", "The joined cell has next to no gap in r²SCAN, so the offsets depend on how the states there are filled.", "The joined cell has rearranged, moving an atom of O in Y₂Si₂O₇ by 1.5 Å, and another search could end elsewhere."]}, "run_times": ["structure search with the learned potential PET-MAD and D3 (244 atoms): 806 s on 16 vCPUs (AMD EPYC).", "r²SCAN+rVV10 potentials and edges of a bulk crystal in our DFT code, 2 runs (11 to 14 atoms): 6 to 7 s each on 16 vCPUs (AMD EPYC).", "HSE06 band edges of a bulk crystal in our DFT code, 2 runs (11 to 14 atoms): 8 to 18 s each on 16 vCPUs (AMD EPYC, Intel Xeon).", "r²SCAN+rVV10 relaxation of a slab in our DFT code, 5 runs (112 to 244 atoms): 147 to 1,125 s each on 16 vCPUs (Intel Xeon).", "r²SCAN+rVV10 single point of a slab in our DFT code, 5 runs (112 to 244 atoms): 75 to 783 s each on 16 vCPUs (Intel Xeon)."]}